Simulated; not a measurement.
{"series": "Hf in place of Mo at the dislocations of Mo", "what_changes": "the dislocation", "about": "These values are gathered from the members' own records, and the series may have further members that aren't given here. A pair of members is compared in the methods that have both. The methods disagree on it if two put it in opposite orders, each by more than any stated margin, and it's otherwise too close to tell if one is within that margin. Signs are counted likewise. A percentage is null where the mean size is within the margin. Agreement between methods doesn't show that they're right.", "quantities": [{"quantity": "the binding energy at the best place found, in eV (positive for attraction)", "methods_and_checks": ["Plane-wave PAW DFT, on periodic arrays of dislocations 1 to 4 nm apart. PBEsol relaxed the structures, or RPBE those of Fe, Co and Ni, and the other methods are single points. This kind of calculation narrowly missed its check against measurements. r²SCAN gave 9 of 13 bindings within a factor of 1.5 (median error 18%), while H in Al, N in Fe, O in Ta and Ag in Al were 36 to 70% too weak. Differences between like cases had 13 of 16 signs right, but a median error of 53%, where 50% was allowed. That covers only the hosts Al, Fe, Ni, Cu, Ag, Ta and W."], "members": [{"member": "1/2⟨111⟩ edge dislocation", "PBEsol": 0.78, "r²SCAN": 0.83, "RPBE": 0.79}, {"member": "1/2⟨111⟩ screw dislocation", "PBEsol": 0.06, "r²SCAN": 0.1, "RPBE": 0.09}, {"member": "1/2⟨111⟩ 71° mixed dislocation", "PBEsol": 0.59, "r²SCAN": 0.65, "RPBE": 0.63}, {"member": "⟨100⟩ edge dislocation", "PBEsol": 0.92, "r²SCAN": 0.93, "RPBE": 0.9}], "agreement": {"margin": 0.03, "all methods": {"on_each_member's_sign": {"agree": 4, "disagree": 0}, "on_each_pair's_order": {"agree": 6, "disagree": 0}}, "r²SCAN against PBEsol": {"on_each_member's_sign": {"agree": 4, "disagree": 0}, "on_each_pair's_order": {"agree": 6, "disagree": 0}, "mean_difference": 0.04, "mean_absolute_difference_as_percent_of_the_mean_size": 6.8, "mean_absolute_difference_in_changes_between_members_as_percent_of_their_mean_size": 5.8}, "RPBE against PBEsol": {"on_each_member's_sign": {"agree": 4, "disagree": 0}, "on_each_pair's_order": {"agree": 6, "disagree": 0}, "mean_difference": 0.015, "mean_absolute_difference_as_percent_of_the_mean_size": 4.3, "mean_absolute_difference_in_changes_between_members_as_percent_of_their_mean_size": 7.2}}}]}